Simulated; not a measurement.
{"material": "Pt2CdZn", "structure_type": "space group P4/mmm", "space_group": "P4/mmm (123)", "method": "Plane-wave PAW DFT, on a perfect, fully ordered crystal. r²SCAN, PBEsol and RPBE each relaxed it at 0 K within its space group, and searched its primitive cell for a lower electronic or magnetic state. Each keeps its own lattice. The main method is r²SCAN, whose lattice and moments any further method takes, with no such search. Spin–orbit coupling is left out unless it's named. The values are thermal means at 295 K over the interpolated bands' Fermi surface, of both spins. ρλ is the resistivity times the mean free path if every state has the same path, and at equal specularity and reflection a lower one usually means that walls and grain boundaries cost less. Its mean is that of the mean conductivity. The ballistic conductance is per area of the named plane. Sheets are counted in the double-zone scheme where the space group sticks bands together. These values have no lab check of their own.", "conventional_cell_by_method": {"r²SCAN": {"a_A": 2.9251, "c_A": 7.2689}, "PBEsol": {"a_A": 2.9024, "c_A": 7.249}, "RPBE": {"a_A": 2.9765, "c_A": 7.4216}}, "primitive_cell_in_r²SCAN": {"vectors_A": [[2.9251, 0.0, 0.0], [0.0, 2.9251, 0.0], [0.0, 0.0, 7.2689]], "fractional_sites": [["Pt", 0.0, 0.0, 0.2756], ["Pt", 0.0, 0.0, 0.7244], ["Cd", 0.5, 0.5, 0.0], ["Zn", 0.5, 0.5, 0.5]]}, "by_method": {"r²SCAN": {"rho_lambda_1e-16_ohm_m2": {"along a": 12.9, "along c": 9.69, "mean": 11.6}, "ballistic_conductance_1e15_S_m2": {"(001)": 0.735, "(100)": 0.643, "(110)": 0.582, "(101)": 0.629, "(111)": 0.603, "mean over all planes": 0.646}, "area_of_both_spins_per_A2": 26.3, "mean_speed_1e5_m_s": 12.2, "states_per_eV_and_atom": 0.229}, "PBEsol": {"rho_lambda_1e-16_ohm_m2": {"along a": 12.7, "along c": 9.41, "mean": 11.4}, "ballistic_conductance_1e15_S_m2": {"(001)": 0.753, "(100)": 0.652, "(110)": 0.592, "(101)": 0.639, "(111)": 0.613, "mean over all planes": 0.659}, "area_of_both_spins_per_A2": 26.9, "mean_speed_1e5_m_s": 11.6, "states_per_eV_and_atom": 0.237}, "RPBE": {"rho_lambda_1e-16_ohm_m2": {"along a": 13.5, "along c": 10.0, "mean": 12.1}, "ballistic_conductance_1e15_S_m2": {"(001)": 0.713, "(100)": 0.618, "(110)": 0.557, "(101)": 0.603, "(111)": 0.577, "mean over all planes": 0.62}, "area_of_both_spins_per_A2": 25.3, "mean_speed_1e5_m_s": 11.3, "states_per_eV_and_atom": 0.255}, "r²SCAN with spin–orbit coupling": {"rho_lambda_1e-16_ohm_m2": {"along a": 13.3, "along c": 10.2, "mean": 12.1}, "ballistic_conductance_1e15_S_m2": {"(001)": 0.7, "(100)": 0.621, "(110)": 0.558, "(101)": 0.607, "(111)": 0.578, "mean over all planes": 0.62}, "area_of_both_spins_per_A2": 25.3, "mean_speed_1e5_m_s": 11.5, "states_per_eV_and_atom": 0.232}, "LAK": {"rho_lambda_1e-16_ohm_m2": {"along a": 12.6, "along c": 9.86, "mean": 11.5}, "ballistic_conductance_1e15_S_m2": {"(001)": 0.727, "(100)": 0.651, "(110)": 0.593, "(101)": 0.636, "(111)": 0.613, "mean over all planes": 0.651}, "area_of_both_spins_per_A2": 26.5, "mean_speed_1e5_m_s": 12.4, "states_per_eV_and_atom": 0.227}, "TASK": {"rho_lambda_1e-16_ohm_m2": {"along a": 12.8, "along c": 9.88, "mean": 11.7}, "ballistic_conductance_1e15_S_m2": {"(001)": 0.727, "(100)": 0.643, "(110)": 0.584, "(101)": 0.628, "(111)": 0.604, "mean over all planes": 0.643}, "area_of_both_spins_per_A2": 26.2, "mean_speed_1e5_m_s": 13.2, "states_per_eV_and_atom": 0.215}, "HSE06": {"rho_lambda_1e-16_ohm_m2": {"along a": 13.9, "along c": 9.41, "mean": 12.0}, "ballistic_conductance_1e15_S_m2": {"(001)": 0.751, "(100)": 0.613, "(110)": 0.547, "(101)": 0.602, "(111)": 0.57, "mean over all planes": 0.626}, "area_of_both_spins_per_A2": 25.5, "mean_speed_1e5_m_s": 14.1, "states_per_eV_and_atom": 0.189}}, "mean_rho_lambda": {"range_across_methods_as_percent_of_their_mean": 6.1, "over_copper's_in_the_same_functional": {"r²SCAN": 1.77, "PBEsol": 1.75, "RPBE": 1.75, "r²SCAN with spin–orbit coupling": 1.84, "LAK": 1.75, "TASK": 1.77, "HSE06": 1.82}}, "sheets_in_r²SCAN_at_0_K_with_at_least_1_percent_of_the_area": [{"copies": 1, "form": "open", "percent_of_the_area": 47.0, "mean_speed_1e5_m_s": 12.5}, {"copies": 1, "form": "open", "percent_of_the_area": 32.0, "mean_speed_1e5_m_s": 13.2}, {"copies": 1, "form": "open", "percent_of_the_area": 16.0, "mean_speed_1e5_m_s": 11.6}, {"copies": 1, "form": "closed, around holes", "percent_of_the_area": 3.2, "mean_speed_1e5_m_s": 3.76}, {"copies": 1, "form": "closed, around holes", "percent_of_the_area": 1.6, "mean_speed_1e5_m_s": 4.59}], "percent_of_the_projected_states_within_0.1_eV_of_the_Fermi_level_in_r²SCAN": {"Pt s": 14, "Pt p": 13, "Pt d": 44, "Cd s": 8, "Cd p": 7, "Cd d": 1, "Zn s": 6, "Zn p": 6, "Zn d": 1}, "run_times": ["r²SCAN relaxation of the crystal, with a search for lower electronic states, in the DFT code (4 atoms): 154 s on 32 vCPUs (Intel Xeon).", "PBEsol relaxation of the crystal, with a search for lower electronic states, in the DFT code (4 atoms): 82 s on 32 vCPUs (Intel Xeon).", "RPBE relaxation of the crystal, with a search for lower electronic states, in the DFT code (4 atoms): 29 s on 32 vCPUs (AMD EPYC).", "r²SCAN Fermi surface, in the DFT code (4 atoms): 27 s on 16 vCPUs (AMD EPYC 9755).", "PBEsol Fermi surface, in the DFT code (4 atoms): 14 s on 16 vCPUs (Intel Xeon 6975P-C).", "RPBE Fermi surface, in the DFT code (4 atoms): 12 s on 16 vCPUs (Intel Xeon 6975P-C).", "r²SCAN with spin–orbit coupling Fermi surface, in the DFT code (4 atoms): 44 s on 16 vCPUs (Intel Xeon 6975P-C).", "LAK Fermi surface, in the DFT code (4 atoms): 17 s on 16 vCPUs (AMD EPYC 9755).", "TASK Fermi surface, in the DFT code (4 atoms): 13 s on 16 vCPUs (AMD EPYC 9755).", "HSE06 Fermi surface, in the DFT code (4 atoms): 24 s on 16 vCPUs (Intel Xeon 6975P-C)."]}